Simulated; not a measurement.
{"property": "nucleation of a metal on a surface: a small cluster, flat against heaped", "metal": "Au", "atoms": 6, "substrate": "bare ZrN(100)", "series": ["Au clusters on bare ZrN(100), by the number of atoms", "Clusters of 6 atoms on bare ZrN(100), by the metal", "Clusters of 6 Au atoms, by the substrate"], "slab": "The slab was cut from the bulk crystal, with 4 atomic layers. The lowest 2 are held at the bulk's places. Its cell has 104 atoms. ", "method": "Plane-wave PAW DFT, with a dipole correction, a 3×3 k-mesh and 0.15 eV of Gaussian smearing, from which the energies are extrapolated to none. r²SCAN+rVV10 (cutoff 510 eV) chose the structures. RPBE (510 eV) and PBEsol (510 eV) relaxed those again wherever they give a value, with no wider search. All are on r²SCAN+rVV10's lattice. In the DFT code each final energy had a search for lower electronic states with collinear spins, which doesn't try every magnetic order. There is no spin–orbit, zero-point or thermal term, and no vibrations were calculated. The free atom is in each method's lowest state, which needn't be the real atom's.", "search": "The learned potentials PET-MAD-S v1.6.0 and PET-OMat-S v1.0.0 (with D3) and a third one relaxed 510 random, grown and altered starts, and any that split or came within 4.3 Å of its periodic image was dropped. r²SCAN+rVV10 at 450 eV on a 2×2 k-mesh shifted off Γ began to relax 22 of their low structures, and went on with 7, of which 4 had the full settings. A potential also chose some of the relaxations' steps, but every structure here ends on DFT's own forces (at most 0.06 eV/Å, or 0.08 in the other relaxed methods).", "definitions": "A cluster is heaped if an atom sits on top of others, or stands over 1.2 Å above one and clearly further from the slab, so an upright one counts. Any other is called flat, and can be tilted, puckered or even three-dimensional. Either may be a saddle. One under which a bond of the slab has parted counts apart, as reacted. Reactions, alloying and defects weren't searched for. But for their difference, the energies are of the lower of flat and heaped, and a positive binding is a gain.", "known_errors": "This method missed our own marks against measurements. In r²SCAN+rVV10, dimers' binding on metals had a median error of 47% (0.09 eV; always guessing the measured median gives 34%), too strong in 6 of 14, with the right sign in 10 of 11 changes over 0.1 eV. Lone atoms' binding, nearly all on metals, had a median error of 26% (0.53 eV; always guessing the measured median gives 15%), too strong in 21 of 26, with the right sign in 48 of 62 changes over 0.1 eV. Whether the flat cluster of six is the lower gave the observed wetting in 50 of 59 pairs, and wrongly said 'wets' in 9 and 'does not wet' in 0, while guessing that metals alone are wetted gets 50. No nitride, silica or passivated face was among these. A search of twice the effort from another seed, on 25 random pairs of this sort, ended over 0.1 eV lower for 8 of 129 structures and as much higher for 1 (by at most 1.2 eV, or 11% of that one's binding against free atoms). It found 6 forms that the first hadn't, and missed 3. With a denser mesh (and a metal one layer thicker) or a wider sheet, the binding per atom of 12 clusters of four against free atoms moved by at most 0.09 eV (2%). Heaped less flat moved by at most 0.11 eV (10% of its mean size), but for one case whose new search missed the lowest heap, by 2.0 eV.", "doubts": ["Some of these results are doubtful; see the notes after them."], "energies_eV": {"heaped less flat, for the whole cluster (positive if flat is lower)": {"r²SCAN+rVV10": 0.79, "RPBE": 0.77, "PBEsol": 0.98}, "binding per atom, against lone adatoms": {"r²SCAN+rVV10": 0.09, "RPBE": -0.11, "PBEsol": 0.15}, "binding of the last atom, against a lone adatom": {"r²SCAN+rVV10": 0.17, "RPBE": -0.3, "PBEsol": 0.18}, "energy per atom over the bulk metal": {"r²SCAN+rVV10": 0.21, "RPBE": -0.07, "PBEsol": 0.35}, "binding per atom, against free atoms": {"r²SCAN+rVV10": 3.61, "RPBE": 2.53, "PBEsol": 3.38}, "binding against two clusters, of 4 and 2 atoms": {"r²SCAN+rVV10": 0.06, "RPBE": -0.17, "PBEsol": 0.48}, "binding against two clusters, of 3 and 3 atoms": {"r²SCAN+rVV10": 0.19, "RPBE": -0.09, "PBEsol": 0.61}}, "agreement_on_the_sign": {"heaped less flat, for the whole cluster (positive if flat is lower)": "all 3 methods agree", "binding per atom, against lone adatoms": "the methods disagree"}, "structures_in_r²SCAN+rVV10": {"surface_cell_ang": [[11.67, 0.0], [0.0, 11.67]], "flat": {"shape": "planar", "raised_atoms": 0, "distances_between_neighbours_ang": [2.58, 2.61, 2.65, 2.67, 2.87, 2.97], "each_atom's_nearest_in_the_slab_ang": ["Zr 2.91, N 2.96, Zr 2.98, N 3.18", "Zr 2.81, N 2.97", "Zr 2.92, N 3.10, Zr 3.11, N 3.28", "Zr 2.87, N 2.91, Zr 3.24", "Zr 2.86, Zr 3.03, N 3.05, N 3.10", "Zr 2.85, Zr 2.90, N 3.02, N 3.13"], "heights_over_the_clean_slab's_highest_atom_but_H_ang": [2.42, 2.58, 2.57, 2.51, 2.43, 2.4], "largest_move_of_a_slab_atom_but_H_ang": 0.21, "bader_charge_e": -2.74, "atoms'_Hirshfeld_moments_muB": [0.0, 0.0, 0.0, 0.0, 0.0, 0.0], "moment_of_the_cell_muB": 0.0, "work_function_eV": 4.05, "binding_within_the_cluster_lifted_off_and_frozen_eV": 9.38, "binding_of_that_frozen_cluster_to_the_slab_eV": 12.25, "distance_to_its_periodic_image_ang": 5.1, "atoms_from_its_middle_ang": ["Au -4.67 -2.78 -0.06", "Au -2.55 -1.19 0.09", "Au -0.36 0.18 0.09", "Au 1.81 1.62 0.03", "Au 3.70 3.50 -0.06", "Au 2.07 -1.33 -0.08"], "nearest_slab_atoms_ang": ["Zr -1.36 -0.88 -2.44", "Zr 1.33 -2.69 -2.49", "Zr 4.92 2.69 -2.52", "Zr 0.40 1.79 -2.46", "Zr 3.09 -0.01 -2.45", "Zr -5.85 -1.80 -2.53", "N 2.67 2.21 -2.69", "N -5.43 -4.08 -2.61", "N -3.62 -1.31 -2.68", "Zr -3.17 -3.57 -2.51", "N 0.85 -0.44 -2.70", "Zr 2.24 4.47 -2.52", "N 4.49 4.98 -2.60", "N 3.63 -2.27 -2.63", "N -1.84 1.38 -2.59"]}, "heaped": {"shape": "three-dimensional", "raised_atoms": 1, "distances_between_neighbours_ang": [2.78, 2.8, 2.8, 2.8, 2.86, 2.92, 2.92, 2.93, 2.94], "each_atom's_nearest_in_the_slab_ang": ["Zr 2.75, Zr 3.03", "Zr 2.74, Zr 2.93", "Zr 2.74, Zr 2.95", "Zr 4.00", "Zr 2.74, Zr 2.93", "Zr 2.80, Zr 2.82, N 3.03, N 3.04"], "heights_over_the_clean_slab's_highest_atom_but_H_ang": [2.62, 2.52, 2.52, 4.42, 2.52, 2.38], "largest_move_of_a_slab_atom_but_H_ang": 0.57, "bader_charge_e": -3.17, "atoms'_Hirshfeld_moments_muB": [0.0, 0.0, 0.0, 0.0, 0.0, 0.0], "moment_of_the_cell_muB": 0.0, "work_function_eV": 4.48, "binding_within_the_cluster_lifted_off_and_frozen_eV": 9.65, "binding_of_that_frozen_cluster_to_the_slab_eV": 11.18, "distance_to_its_periodic_image_ang": 6.5, "atoms_from_its_middle_ang": ["Au 0.71 1.05 -0.21", "Au 1.25 -1.82 -0.31", "Au -1.62 -2.41 -0.31", "Au -0.47 -0.71 1.59", "Au -2.15 0.48 -0.31", "Au 2.28 3.42 -0.45"], "nearest_slab_atoms_ang": ["Zr -2.27 -3.37 -2.79", "Zr 2.24 -2.48 -2.79", "Zr -3.16 1.11 -2.78", "Zr 1.35 2.04 -2.70", "Zr 3.14 4.72 -2.81", "Zr -0.46 -0.68 -2.40", "N 3.62 2.41 -2.98", "N 0.82 4.28 -2.97", "N -0.89 1.58 -3.01", "N -0.01 -2.93 -3.02", "N -2.71 -1.13 -3.02", "N 1.79 -0.21 -3.01"]}}, "lone_adatom": {"binding_against_the_free_atom_eV": {"r²SCAN+rVV10": 3.52, "RPBE": 2.64, "PBEsol": 3.23}, "in_r²SCAN+rVV10": {"each_atom's_nearest_in_the_slab_ang": ["Zr 2.91, Zr 2.91, N 3.04, N 3.04"], "heights_over_the_clean_slab's_highest_atom_but_H_ang": [2.4], "largest_move_of_a_slab_atom_but_H_ang": 0.15, "bader_charge_e": -0.73, "atoms'_Hirshfeld_moments_muB": [0.0], "moment_of_the_cell_muB": 0.0, "work_function_eV": 2.89}}, "free_atom's_unpaired_electrons": {"r²SCAN+rVV10": 1.0, "RPBE": 1.0, "PBEsol": 1.0}, "bulk_metal_cohesive_energy_eV": {"r²SCAN+rVV10": 3.82, "RPBE": 2.46, "PBEsol": 3.73}, "clean_slab_in_r²SCAN+rVV10": {"work_function_eV": 2.29}, "other_runs": "Those of the lone adatom, the clean slab and the other references are in this pair's record of two atoms, and each smaller cluster's in its own.", "notes_on_the_results": {"doubts": ["With 5 and 6 Au a learned potential gave a lower structure that came too near its periodic image, such as an endless chain, so a larger cell may hold a lower and longer shape.", "The program questioned the state or energy of the heaped cluster of 5 in r²SCAN+rVV10 (density_in_vacuum), the heaped cluster of 5 in RPBE (density_in_vacuum), the heaped cluster in r²SCAN+rVV10 (density_in_vacuum) and the heaped cluster in RPBE (density_in_vacuum)."]}, "run_times": ["relaxations with a learned potential, and not DFT, 5 runs (110 atoms): 1 to 27 s each on one shared H100.", "search for a cluster's structures on the learned potential PET-MAD-S v1.6.0 (110 atoms): 526 s on 8 vCPUs (AMD EPYC).", "search for a cluster's structures on the learned potential PET-OMat-S v1.0.0 (110 atoms): 298 s on 8 vCPUs (Intel Xeon).", "r²SCAN+rVV10 points of a first look at a cluster, in the DFT code, 8 runs (110 atoms): 132 to 238 s each on 8 vCPUs (AMD EPYC, AMD EPYC 9755, Intel Xeon).", "r²SCAN+rVV10 points of a first look at a cluster (first steps chosen on PET-MAD-S v1.6.0, corrected to them), in the DFT code, 7 runs (110 atoms): 122 to 256 s each on 8 vCPUs (AMD EPYC, Intel Xeon).", "r²SCAN+rVV10 points of a first look at a cluster (first steps chosen on PET-OMat-S v1.0.0, corrected to them), in the DFT code, 7 runs (110 atoms): 123 to 540 s each on 8 vCPUs (AMD EPYC, AMD EPYC 9755, Intel Xeon).", "r²SCAN+rVV10 points that relax a cluster (first steps chosen on PET-MAD-S v1.6.0, corrected to them), in the DFT code (110 atoms): 362 s on 8 vCPUs (AMD EPYC 9755).", "r²SCAN+rVV10 points that relax a cluster (first steps chosen on PET-OMat-S v1.0.0, corrected to them), in the DFT code (110 atoms): 410 s on 8 vCPUs (AMD EPYC).", "r²SCAN+rVV10 points that relax a cluster, with the search for lower states (first steps chosen on PET-MAD-S v1.6.0, corrected to them), in the DFT code, 2 runs (110 atoms): 1,810 to 2,135 s each on 32 vCPUs (AMD EPYC 9755).", "r²SCAN+rVV10 points that relax a cluster, with the search for lower states (first steps chosen on PET-OMat-S v1.0.0, corrected to them), in the DFT code, 2 runs (110 atoms): 1,744 to 2,157 s each on 32 vCPUs (AMD EPYC, AMD EPYC 9755).", "RPBE points that relax a cluster, with the search for lower states (first steps chosen on PET-MAD-S v1.6.0, corrected to them), in the DFT code (110 atoms): 432 s on 32 vCPUs (AMD EPYC).", "PBEsol points that relax a cluster, with the search for lower states (first steps chosen on PET-MAD-S v1.6.0, corrected to them), in the DFT code (110 atoms): 534 s on 32 vCPUs (Intel Xeon).", "r²SCAN+rVV10 single points of a cluster lifted off its slab, with the search for lower states, in the DFT code, 2 runs (6 atoms): 78 to 176 s each on 8 vCPUs (AMD EPYC).", "RPBE points that relax a cluster, with the search for lower states (first steps chosen on PET-OMat-S v1.0.0, corrected to them), in the DFT code (110 atoms): 586 s on 32 vCPUs (AMD EPYC).", "PBEsol points that relax a cluster, with the search for lower states (first steps chosen on PET-OMat-S v1.0.0, corrected to them), in the DFT code (110 atoms): 377 s on 32 vCPUs (AMD EPYC)."]}